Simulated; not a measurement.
{"formula": "Cs2NbI4Cl2", "space_group": "I4/mmm", "property": "orbital make-up of the electronic states", "method": {"name": "r²SCAN+rVV10, with Löwdin's projections of the states", "program": "our DFT code", "known_error": "In our tests on 61 crystals, our DFT code and VASP agreed within 0.05 eV on a centre and 1 point on a share nine times in ten, but another choice of orbitals often changes a share by 10 to 60% of itself, and typically moves a centre by 0.1 eV, or by 0.3 for an early metal's d and 0.7 for a metal's p."}, "notes": ["Our DFT code projects the states on free atoms' orbitals, made orthogonal by Löwdin's method, and our own script averages over energy, so counts and shares are approximate.", "A shell's centre is the mean energy of the middle 80% of its filled states, over all its element's atoms, and its marks are the means around their 10% and 90% points. Its count includes its share of the bonds, so a formally empty shell has one too.", "Energies are from the valence-band top, and states are counted down to −17 eV. A shell may have gaps between its marks, so its centre is a mean and needn't be a level. Weight in a distant band can pull a mark far out, and the centre too.", "The shares of the highest filled and the lowest empty state are means over any states that are degenerate with them. Those within 0.3 eV can differ, since a flatter band nearby can outweigh that state.", "The rest of the states lies in shells that aren't named, such as most elements' outer s, or in no orbital, as between the atoms. Most metals' empty p shells aren't projected on, so their neighbours' counts and shares take in part of that weight.", "The empty d shell of Cs isn't projected on, so the other atoms' shares take in part of that weight.", "These states are calculated without spin–orbit coupling, which would split Cs 5p and I 5p.", "The remaining notes are on the crystal's structure and ground state.", "Without a U, the gap in r²SCAN+rVV10 of a compound with moments on an open d shell can be several times too narrow.", "r²SCAN+rVV10 can choose the wrong magnetic order, or give one to a crystal that really has none."], "structure": {"cell": {"a": 8.246, "c": 10.326}, "sites": [["Cs", "4d", 0, 0.5, 0.25], ["Nb", "2a", 0, 0, 0], ["I", "8h", 0.2443, 0.2443, 0], ["Cl", "4e", 0, 0, 0.2289]], "relaxed_in": "r²SCAN+rVV10", "starting_structure": "a guess, made by putting other elements into another crystal's structure, and relaxing or resizing it with learned potentials"}, "values": {"filled_shells": {"Cs 5p": {"electrons_per_atom": 6.0, "centre_eV": -8.03, "lower_mark_eV": -8.1, "upper_mark_eV": -8.0}, "Nb 4d": {"electrons_per_atom": 3.7, "centre_eV": null, "lower_mark_eV": null, "upper_mark_eV": -0.1}, "I 5p": {"electrons_per_atom": 5.4, "centre_eV": -2.08, "lower_mark_eV": -3.7, "upper_mark_eV": -1.2}, "Cl 3p": {"electrons_per_atom": 5.4, "centre_eV": -3.82, "lower_mark_eV": -5.0, "upper_mark_eV": -2.1}}, "shares_within_0.3_eV_of_the_valence_band_top_percent": {"Nb 4d": 63, "I 5p": 34, "the rest": 4}, "shares_within_0.3_eV_of_the_conduction_band_bottom_percent": {"Nb 4d": 73, "Cl 3p": 15, "I 5p": 8, "the rest": 4}, "shares_of_the_highest_filled_state_percent": {"Nb 4d": 60, "I 5p": 38, "the rest": 2}, "shares_of_the_lowest_empty_state_percent": {"Nb 4d": 75, "Cl 3p": 15, "I 5p": 4, "the rest": 6}}, "ground_state": {"method": "r²SCAN+rVV10", "program": "our DFT code", "energy_above_hull_meV_per_atom": 1, "magnetic_order": "antiferromagnetic"}, "notes_on_the_results": {"notes": ["Part of Nb 4d lies far down, among the s bands, which pull its lower mark down to −8.6 eV, and can pull its centre too, which comes out at −3.30 eV, so neither is given as a value.", "The highest energy at which Cs 5p holds most of the states is −7.92 eV, and the next band begins 2.50 eV above that."]}, "run_times": {"this_property": ["Our DFT code, r²SCAN+rVV10 single point with density of states (18 atoms, 48 k-points, 245-point k-mesh for the density of states, spin-polarised): 3.1 min on 16 vCPUs (Intel Xeon)."]}}